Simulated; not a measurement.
{"formula": "CsTiSe2S", "space_group": "P-1", "property": "band gap", "method": {"name": "HSE06, without phonons or spin–orbit coupling, but for the values that name the coupling", "program": "dft", "known_error": "In our tests on 150 semiconductors to which it gave 1 to 4 eV, HSE06 missed the measured gap by 0.3 eV on average, and was up to about 1 eV too narrow in ionic ones."}, "notes": ["HSE06's band edges were sought on its k-mesh, at points where the ground state's bands lie at or near their edges, and where its own levels pointed to a narrower gap. So a place that symmetry doesn't fix is usually taken from those bands, and is only rough.", "Coordinates of k are in the reciprocal axes of the conventional cell."], "caution": "The crystal's structure or ground state is in some doubt; see the notes after the results.", "structure": {"cell": {"a": 6.35, "b": 8.022, "c": 7.64, "alpha": 120.09, "beta": 108.21, "gamma": 96.68}, "sites": [["Cs", "2i", 0.2735, 0.1379, 0.3027], ["Ti", "2i", 0.2197, 0.5022, 0.9362], ["Se", "2i", 0.1859, 0.6024, 0.6673], ["Se", "2i", 0.3731, 0.2271, 0.8803], ["S", "2i", 0.1783, 0.6835, 0.2642]], "relaxed_in": "r²SCAN+rVV10", "starting_structure": "a guess, made by putting other elements into another crystal's structure, and relaxing or resizing it with learned potentials"}, "values": {"band_gap_eV": 1.67, "gap_type": "indirect", "valence_top_at": "near k = (0.38, −0.37, 0.15)", "conduction_bottom_at": "zone-boundary point k = (0.5, 0, −0.5)", "least_direct_gap_eV": 1.73, "least_direct_gap_at": "zone-boundary point k = (0.5, 0, 0)", "band_gap_with_spin_orbit_eV": 1.66}, "ground_state": {"method": "r²SCAN+rVV10", "program": "dft", "energy_above_hull_meV_per_atom": 4, "band_gap_eV": 1.05, "magnetic_order": "none"}, "notes_on_the_results": {"notes": ["The gap with spin–orbit coupling is HSE06's, less the 0.01 eV that the coupling takes from the gap in r²SCAN on this structure.", "The remaining notes are on the crystal's structure and ground state.", "The crystal's relaxation moved far from the starting structure."]}, "run_times": {"this_property": ["HSE06 single point with band energies (10 atoms, 64 k-points, bands at 2 k-points): 25 s on 32 vCPUs (Intel Xeon).", "r²SCAN single point (10 atoms, 36 k-points): 7 s on 4 vCPUs (AMD EPYC).", "r²SCAN single point (10 atoms, 150 k-points): 11 s on 16 vCPUs (Intel Xeon).", "r²SCAN single point with band energies, 2 runs (10 atoms, 36 k-points): 8 s (bands at 68 k-points) and 10 s (bands at 156 k-points) on 16 vCPUs (Intel Xeon).", "r²SCAN single point with band energies (10 atoms, 36 k-points, bands at 45 k-points): 13 s on 4 vCPUs (Intel Xeon).", "r²SCAN+SOC single point with band energies (10 atoms, 36 k-points, with a search for the band edges over many further k-points): 18 s on 16 vCPUs (Intel Xeon).", "Together these used 27 vCPU-minutes.", "Of these, the runs added for a study of the band edges with spin–orbit coupling (methods run: r²SCAN, r²SCAN+SOC) used 14 vCPU-minutes.", "A calculation may also rest on runs that weren't added for it."]}}